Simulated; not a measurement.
{"property": "binding of a point defect to a dislocation", "host": "Nb", "host_structure": "bcc", "dislocation": "1/2⟨111⟩ edge dislocation", "burgers_vector": "1/2⟨111⟩, 2.83 Å long", "line": "⟨112⟩", "glide_plane": "{110}", "defect": "Ta in place of Nb", "series": ["Substitutes for Nb, and its vacancy, at the 1/2⟨111⟩ edge dislocation in Nb, by defect", "Ta in place of Nb at the dislocations of Nb, by dislocation", "Substitutional Ta at the 1/2⟨111⟩ edge dislocation in bcc elements, by host"], "definition": "The defect's energy in the perfect crystal less that at its best place found at the core, each over the same cell without it, so that a positive value means attraction. The defect is defined by the atoms added and removed, and may take any shape.", "cell": "A periodic cell of 414 atoms, 8.0 Å long along the line, has two straight dislocations of opposite sign. Each lies 20 Å from the nearest other, and the cell was strained to cancel its mean normal stresses across the line, which leaves shear stresses of up to 0.2 GPa. One dislocation takes the defect.", "method": "Plane-wave PAW DFT in our DFT code, at 0 K, with no vibrations or spin–orbit coupling. Every run has a cutoff of 330 eV (the middle of its fade, and below the program's default for many elements) and Gaussian smearing of 0.25 eV. PBEsol relaxed the structures, at its own lattice. The values in r²SCAN and RPBE are single points on those, scaled to each one's own volume. Each supercell's energy follows our DFT code's search for lower electronic states, magnetic ones included. The reference is a perfect supercell of 216 atoms with the same length along the line. Forces are under 0.02 eV/Å, with the atoms over 11 Å across the line from the defect held, on a 1×1×2 k-mesh that is shifted by a quarter step. Half-shifted meshes of 2×2×8 and 3×3×8 in the two cells, run from the same moments with no new search, change PBEsol's binding by +0.00 eV, which is added to each method's value. They also decide between places within 0.08 eV.", "search": "At the core the learned potential PET-MAD made 47 relaxations, from unlike sites and from random leaps. DFT relaxed 6 structures: the lowest of those and some sites picked for their strain or bonding. The perfect crystal was searched likewise, with 1 in DFT.", "known_errors": "This kind of calculation narrowly missed its check against measurements. r²SCAN gave 9 of 13 bindings within a factor of 1.5 (median error 18%), while H in Al, N in Fe, O in Ta and Ag in Al were 36 to 70% too weak. Differences between like cases had 13 of 16 signs right, but a median error of 53%, where 50% was allowed. That covers only the hosts Al, Fe, Ni, Cu, Ag, Ta and W. In a test with embedded-atom potentials, this cell bound a vacancy 8% more strongly in W and 2% more strongly in Fe than a cell over twice as wide. In 5 DFT repeats, a line at least half as long again changed the binding by 0.015 eV (3%) on average. In 11 random cases, a search twice as wide and from another seed changed none by over 0.03 eV (3%). On nine bindings in Al, Cu, Mo and W, eight of them in smaller cells, r²SCAN in VASP differed by 0.012 eV (2%) on average, and by at most 0.035 eV (9%). On 27 in Al, Nb and Ta it differed by 0.029 eV (4%) on average, and most for Fe, whose moments differed too: by 0.12 eV (14%) in Ta, and by 0.23 eV in Nb, where our DFT code found no binding. In 58 tests of r²SCAN, PBEsol and RPBE on small cells, these settings gave forces within 0.5% of those at 600 eV with the default cores.", "doubts": ["Some of these results are doubtful; see the notes after them."], "binding_energy_eV": {"PBEsol": -0.01, "r²SCAN": -0.02, "RPBE": -0.01}, "agreement": "At least one is within 0.03 eV of zero, so the sign is unsure. They span 0.01 eV, or 75% of their mean size.", "by_place": {"about": "PBEsol's binding at each unlike place that it relaxed, on the relaxations' mesh, plus the finer meshes' change of the best place's binding. So the other rows can be 0.1 eV off.", "columns": ["x from the core's middle (Å)", "y", "the clean site's volume (% over the crystal's)", "nearest atoms", "binding (eV)"], "rows": [[-5.8, 2.1, 2.0, "14 Nb at 2.76–3.35 Å", -0.01], [13.4, 0.0, 0.1, "14 Nb at 2.83–3.28 Å", -0.01, "between the dislocations"], [4.6, 2.0, 3.3, "14 Nb at 2.75–3.40 Å", -0.02], [0.4, 1.8, 12.2, "13 Nb at 2.79–3.36 Å", -0.03], [-1.0, -0.7, -3.5, "11 Nb at 2.57–3.20 Å", -0.05], [-1.8, -0.6, -3.3, "11 Nb at 2.57–3.20 Å", -0.06]]}, "structures_in_PBEsol": {"about": "Of the main states. Atoms are given in Å from the guest, with z along the line, and at the core y normal to {110}. The crystal's nearest neighbours are 2.83 Å apart. A Löwdin charge depends on its basis, and suits only a comparison of the two places.", "clean_core": {"atoms_unlike_the_crystal's_by_common_neighbour_analysis_in_8.02_ang_of_line": {"other": 13}}, "at_the_core": {"ang_from_the_core's_middle": 6.2, "side": "away from the extra half-plane (stretched)", "clean_site's_Voronoi_volume_percent_over_the_crystal's": 2.0, "nearest_atoms": "14 Nb at 2.76–3.35 Å", "ang_off_its_site": 0.01, "host_atoms_that_moved_over_0.3_bonds": 0, "Lowdin_charge_e": 0.09, "moment_added_to_the_cell_muB": 0.0, "atoms": ["Ta 0.00 0.00 0.00", "Nb -0.84 2.26 1.35", "Nb 1.18 2.14 -1.34", "Nb 0.59 -2.39 -1.35", "Nb 0.99 -0.04 2.67", "Nb -0.99 0.05 -2.68", "Nb -1.23 -2.27 1.36", "Nb -2.93 0.12 0.01", "Nb 3.02 -0.19 -0.03", "Nb 1.47 -2.44 1.31", "Nb -1.82 2.30 -1.32", "Nb 2.18 2.06 1.33", "Nb -1.95 0.09 2.67", "Nb 1.98 -0.10 -2.68", "Nb -2.14 -2.22 -1.30"]}, "in_the_perfect_crystal": {"nearest_atoms": "14 Nb at 2.84–3.26 Å", "ang_off_its_site": 0.0, "host_atoms_that_moved_over_0.3_bonds": 0, "Lowdin_charge_e": 0.08, "moment_added_to_the_cell_muB": 0.0, "atoms": ["Ta 0.00 0.00 0.00", "Nb 0.95 -2.32 -1.34", "Nb -0.95 -2.32 1.34", "Nb -0.95 2.32 1.34", "Nb -2.84 0.00 0.00", "Nb 0.95 2.32 -1.34", "Nb 2.84 0.00 0.00", "Nb -0.95 0.00 -2.68", "Nb 0.95 0.00 2.68", "Nb -1.88 0.00 2.66", "Nb 1.88 0.00 -2.66", "Nb 1.88 -2.30 1.33", "Nb -1.88 -2.30 -1.33", "Nb -1.88 2.30 -1.33", "Nb 1.88 2.30 1.33"]}}, "notes_on_the_results": {"doubts": ["The defect is hardly bound or is repelled, so the value is only that of the best place tried, 6 Å from the core's middle, and would tend to zero farther out."]}, "run_times": ["PBEsol relaxation of the host alone in the dipole's cell, with a search for lower electronic states, in our DFT code (414 atoms): 116 s on one H200.", "a search of a defect's sites and shapes, with the learned potential PET-MAD, 2 runs (216 to 414 atoms): 107 to 110 s each on 16 vCPUs (AMD EPYC).", "PBEsol relaxation of the defect in the dipole's cell, with a search for lower electronic states, in our DFT code, 6 runs (414 atoms): 82 to 90 s each on one H100.", "PBEsol single point of the host alone in the dipole's cell, on a finer mesh, in our DFT code (414 atoms): 38 s on one H200.", "PBEsol single point of the defect in the dipole's cell, on a finer mesh, in our DFT code, 3 runs (414 atoms): 36 to 45 s each on one H100.", "r²SCAN single point of the defect in the dipole's cell, with a search for lower electronic states, in our DFT code (414 atoms): 135 s on one H100.", "r²SCAN single point of the host alone in the dipole's cell, with a search for lower electronic states, in our DFT code (414 atoms): 129 s on one H200.", "RPBE single point of the defect in the dipole's cell, with a search for lower electronic states, in our DFT code (414 atoms): 76 s on one H100.", "RPBE single point of the host alone in the dipole's cell, with a search for lower electronic states, in our DFT code (414 atoms): 71 s on one H200.", "PBEsol relaxation of the host alone in the perfect supercell, with a search for lower electronic states, in our DFT code (216 atoms): 700 s on 16 vCPUs (AMD EPYC).", "PBEsol relaxation of the defect in the perfect supercell, with a search for lower electronic states, in our DFT code (216 atoms): 28 s on one H100.", "PBEsol single point of the host alone in the perfect supercell, on a finer mesh, in our DFT code (216 atoms): 21 s on one H100.", "PBEsol single point of the defect in the perfect supercell, on a finer mesh, in our DFT code (216 atoms): 23 s on one H100.", "r²SCAN single point of the defect in the perfect supercell, with a search for lower electronic states, in our DFT code (216 atoms): 42 s on one H100.", "r²SCAN single point of the host alone in the perfect supercell, with a search for lower electronic states, in our DFT code (216 atoms): 1,502 s on 16 vCPUs (AMD EPYC).", "RPBE single point of the defect in the perfect supercell, with a search for lower electronic states, in our DFT code (216 atoms): 27 s on one H100.", "RPBE single point of the host alone in the perfect supercell, with a search for lower electronic states, in our DFT code (216 atoms): 779 s on 16 vCPUs (AMD EPYC)."]}